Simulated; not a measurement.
{"series": "Pairs of a vacancy of Si with a defect between the sites in 4H-SiC, at the charge -2", "what_changes": "the partner", "about": "These values are gathered from the members' own records, and the series may have further members that aren't given here. A pair of members is compared in the methods that have both. The methods disagree on it if two put it in opposite orders, each by more than any stated margin, and it's otherwise too close to tell if one is within that margin. Signs are counted likewise. A percentage is null where the mean size is within the margin. Agreement between methods doesn't show that they're right.", "quantities": [{"quantity": "the relaxation volume with the Fermi level tied to the valence band's edge, in Å³", "methods_and_checks": ["Plane-wave PAW DFT, from supercells' stresses, with each method on its own lattice. Against measurements, and as a share of their mean size, HSE06 missed the volumes of 12 dopants in Si, Ge, GaAs and diamond by 20% on average, the pressure shifts of 16 levels in Si, Ge, GaAs and InP by 19%, and the traceless dipoles of 6 defects in Si and diamond by 26%, with every clear sign right. Most of those levels' shifts are largely the band's own. No other host was checked, and so no oxide or nitride."], "members": [{"member": "an interstitial F", "HSE06": 9.0, "DD-r²SCAN": 8.9, "r²SCAN": 8.8}, {"member": "an interstitial H", "HSE06": 4.0, "DD-r²SCAN": 4.1, "r²SCAN": 3.8}], "agreement": {"margin": 0.7, "all methods": {"on_each_member's_sign": {"agree": 2, "disagree": 0}, "on_each_pair's_order": {"agree": 1, "disagree": 0}}, "DD-r²SCAN against HSE06": {"on_each_member's_sign": {"agree": 2, "disagree": 0}, "on_each_pair's_order": {"agree": 1, "disagree": 0}, "mean_difference": 0.0, "mean_absolute_difference_as_percent_of_the_mean_size": 1.5, "mean_absolute_difference_in_changes_between_members_as_percent_of_their_mean_size": 4.0}, "r²SCAN against HSE06": {"on_each_member's_sign": {"agree": 2, "disagree": 0}, "on_each_pair's_order": {"agree": 1, "disagree": 0}, "mean_difference": -0.2, "mean_absolute_difference_as_percent_of_the_mean_size": 3.1, "mean_absolute_difference_in_changes_between_members_as_percent_of_their_mean_size": 0.0}}}]}